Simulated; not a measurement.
{"property": "nucleation of a metal on a surface: a small cluster, flat against heaped", "metal": "Ru", "atoms": 5, "substrate": "bare α-Al₂O₃(0001)", "series": ["Ru clusters on bare α-Al₂O₃(0001), by the number of atoms", "Clusters of 5 atoms on bare α-Al₂O₃(0001), by the metal", "Clusters of 5 Ru atoms, by the substrate"], "slab": "The slab was cut from the bulk crystal, with 4 Al–O₃–Al layers, of which the lowest is held. Its back is bare and relaxed. Its cell has 140 atoms.", "method": "Plane-wave PAW DFT, with a dipole correction, a 2×2 k-mesh and 0.03 eV of Gaussian smearing, from which the energies are extrapolated to none. r²SCAN+rVV10 (cutoff 570 eV) chose the structures. PBEsol (510 eV) and rev-vdW-DF2 (510 eV) relaxed those again wherever they give a value, with no wider search. All are on r²SCAN+rVV10's lattice. In the DFT code each final energy had a search for lower electronic states with collinear spins, which doesn't try every magnetic order. There is no spin–orbit, zero-point or thermal term, and no vibrations were calculated. The free atom is in each method's lowest state, which needn't be the real atom's.", "search": "The learned potentials PET-MAD-S v1.6.0 and PET-OMat-S v1.0.0 (with D3) and a third one relaxed 510 random, grown and altered starts, and any that split or came within 4.3 Å of its periodic image was dropped. r²SCAN+rVV10 at 450 eV on a 1×1 k-mesh shifted off Γ began to relax 22 of their low structures, and went on with 8, of which 2 had the full settings. A potential also chose some of the relaxations' steps, but every structure here ends on DFT's own forces (at most 0.06 eV/Å, or 0.08 in the other relaxed methods).", "definitions": "A cluster is heaped if an atom sits on top of others, or stands over 1.2 Å above one and clearly further from the slab, so an upright one counts. Any other is called flat, and can be tilted, puckered or even three-dimensional. Either may be a saddle. One under which a bond of the slab has parted counts apart, as reacted. Reactions, alloying and defects weren't searched for. But for their difference, the energies are of the lower of flat and heaped, and a positive binding is a gain.", "known_errors": "This method missed our own marks against measurements. In r²SCAN+rVV10, dimers' binding on metals had a median error of 47% (0.09 eV; always guessing the measured median gives 34%), too strong in 6 of 14, with the right sign in 10 of 11 changes over 0.1 eV. Lone atoms' binding, nearly all on metals, had a median error of 26% (0.53 eV; always guessing the measured median gives 15%), too strong in 21 of 26, with the right sign in 48 of 62 changes over 0.1 eV. Whether the flat cluster of six is the lower gave the observed wetting in 50 of 59 pairs, and wrongly said 'wets' in 9 and 'does not wet' in 0, while guessing that metals alone are wetted gets 50. No nitride, silica or passivated face was among these. A search of twice the effort from another seed, on 25 random pairs of this sort, ended over 0.1 eV lower for 8 of 129 structures and as much higher for 1 (by at most 1.2 eV, or 11% of that one's binding against free atoms). It found 6 forms that the first hadn't, and missed 3. With a denser mesh (and a metal one layer thicker) or a wider sheet, the binding per atom of 12 clusters of four against free atoms moved by at most 0.09 eV (2%). Heaped less flat moved by at most 0.11 eV (10% of its mean size), but for one case whose new search missed the lowest heap, by 2.0 eV.", "doubts": ["Some of these results are doubtful; see the notes after them."], "note": "Its flat form's atoms differ in height by 1.5 Å, so that form isn't a level layer.", "energies_eV": {"heaped less flat, for the whole cluster (positive if flat is lower)": {"r²SCAN+rVV10": 0.25, "PBEsol": -0.37, "rev-vdW-DF2": -0.32}, "binding per atom, against lone adatoms": {"r²SCAN+rVV10": 2.19, "PBEsol": 2.79, "rev-vdW-DF2": 2.51}, "binding of the last atom, against a lone adatom": {"r²SCAN+rVV10": 2.69, "PBEsol": 3.79, "rev-vdW-DF2": 3.46}, "energy per atom over the bulk metal": {"r²SCAN+rVV10": 2.64, "PBEsol": 2.78, "rev-vdW-DF2": 2.61}, "binding per atom, against free atoms": {"r²SCAN+rVV10": 4.03, "PBEsol": 4.99, "rev-vdW-DF2": 4.55}, "binding against two clusters, of 3 and 2 atoms": {"r²SCAN+rVV10": 3.43, "PBEsol": 4.47, "rev-vdW-DF2": 4.05}}, "agreement_on_the_sign": {"heaped less flat, for the whole cluster (positive if flat is lower)": "the methods disagree", "binding per atom, against lone adatoms": "all 3 methods agree"}, "structures_in_r²SCAN+rVV10": {"surface_cell_ang": [[12.58, 0.0], [-6.29, 10.89]], "flat": {"shape": "three-dimensional", "raised_atoms": 0, "distances_between_neighbours_ang": [2.3, 2.33, 2.35, 2.37, 2.49, 2.51, 2.84, 3.0], "each_atom's_nearest_in_the_slab_ang": ["O 2.25, O 2.28, O 2.39", "O 2.19", "Al 2.58", "O 2.03, O 2.24", "Al 2.61"], "heights_over_the_clean_slab's_highest_atom_but_H_ang": [1.56, 1.87, 2.93, 1.46, 2.85], "largest_move_of_a_slab_atom_but_H_ang": 0.53, "bader_charge_e": -0.21, "atoms'_Hirshfeld_moments_muB": [1.9, -0.1, 1.3, -0.8, 1.7], "moment_of_the_cell_muB": 4.0, "highest_filled_and_lowest_empty_level_on_the_mesh_from_the_vacuum_eV": [-4.38, -3.53], "binding_within_the_cluster_lifted_off_and_frozen_eV": 13.16, "binding_of_that_frozen_cluster_to_the_slab_eV": 7.0, "distance_to_its_periodic_image_ang": 8.9, "atoms_from_its_middle_ang": ["Ru 1.81 0.16 -0.58", "Ru -0.98 -0.90 -0.26", "Ru 0.98 -1.57 0.80", "Ru -1.94 1.16 -0.68", "Ru 0.12 1.14 0.72"], "nearest_slab_atoms_ang": ["O -0.92 1.28 -2.43", "O -1.67 -1.39 -2.28", "O -3.45 0.78 -2.29", "O 0.98 -0.79 -2.44", "O 1.86 1.65 -2.30", "O 3.47 -0.33 -2.23", "Al 1.22 -2.40 -1.64", "Al 0.35 2.29 -1.61", "Al -3.25 -0.87 -1.65", "O -2.57 3.19 -2.25", "Al -2.35 1.76 -3.58", "Al 2.10 0.18 -3.57", "Al -0.55 -0.32 -3.26", "O -0.03 -3.41 -2.30"]}, "heaped": {"shape": "three-dimensional", "raised_atoms": 1, "distances_between_neighbours_ang": [2.27, 2.28, 2.28, 2.29, 2.47, 2.48, 2.51, 2.55, 3.21, 3.24], "each_atom's_nearest_in_the_slab_ang": ["Al 2.62", "O 2.09, O 2.20", "Al 2.59", "O 2.40, O 2.60", "Al 4.24"], "heights_over_the_clean_slab's_highest_atom_but_H_ang": [2.98, 1.41, 2.92, 1.91, 3.87], "largest_move_of_a_slab_atom_but_H_ang": 0.53, "bader_charge_e": -0.13, "atoms'_Hirshfeld_moments_muB": [1.0, -0.1, -0.6, 0.0, -0.4], "moment_of_the_cell_muB": 0.0, "highest_filled_and_lowest_empty_level_on_the_mesh_from_the_vacuum_eV": [-4.04, -3.26], "binding_within_the_cluster_lifted_off_and_frozen_eV": 14.31, "binding_of_that_frozen_cluster_to_the_slab_eV": 5.6, "distance_to_its_periodic_image_ang": 9.6, "atoms_from_its_middle_ang": ["Ru -0.51 1.53 0.37", "Ru 0.92 0.20 -1.21", "Ru 0.00 -1.64 0.30", "Ru -1.48 -0.23 -0.71", "Ru 1.07 0.14 1.25"], "nearest_slab_atoms_ang": ["O 0.35 -0.76 -2.98", "O 1.14 1.68 -2.82", "O -2.34 -1.29 -2.68", "O 2.77 -0.28 -2.69", "Al 0.54 -2.36 -2.13", "O -1.63 1.27 -2.83", "Al -0.39 2.31 -2.13", "Al 1.42 0.25 -4.11", "Al -1.23 -0.25 -3.71"]}}, "lone_adatom": {"binding_against_the_free_atom_eV": {"r²SCAN+rVV10": 1.84, "PBEsol": 2.2, "rev-vdW-DF2": 2.04}, "in_r²SCAN+rVV10": {"each_atom's_nearest_in_the_slab_ang": ["O 2.20, O 2.38"], "heights_over_the_clean_slab's_highest_atom_but_H_ang": [1.67], "largest_move_of_a_slab_atom_but_H_ang": 0.42, "bader_charge_e": 0.02, "atoms'_Hirshfeld_moments_muB": [3.6], "moment_of_the_cell_muB": 4.0, "highest_filled_and_lowest_empty_level_on_the_mesh_from_the_vacuum_eV": [-4.39, -3.46]}}, "free_atom's_unpaired_electrons": {"r²SCAN+rVV10": 4.0, "PBEsol": 4.0, "rev-vdW-DF2": 4.0, "HSE06+D3(BJ)": 4.0}, "bulk_metal_cohesive_energy_eV": {"r²SCAN+rVV10": 6.67, "PBEsol": 7.77, "rev-vdW-DF2": 7.16}, "clean_slab_in_r²SCAN+rVV10": {"band_edges_from_the_vacuum_on_a_3x3_mesh_through_Gamma_eV": [-6.64, -1.28]}, "other_runs": "Those of the lone adatom, the clean slab and the other references are in this pair's record of two atoms, and each smaller cluster's in its own.", "notes_on_the_results": {"doubts": ["The program questioned the state or energy of the flat cluster of 4 in HSE06+D3(BJ) (dispersion_reference_change) and the heaped cluster of 4 in HSE06+D3(BJ) (dispersion_reference_change)."]}, "run_times": ["relaxations with a learned potential, and not DFT, 5 runs (145 atoms): 1 to 39 s each on one shared H100.", "search for a cluster's structures on the learned potential PET-MAD-S v1.6.0 (145 atoms): 1,460 s on 8 vCPUs (AMD EPYC).", "search for a cluster's structures on the learned potential PET-OMat-S v1.0.0 (145 atoms): 822 s on 8 vCPUs (AMD EPYC).", "r²SCAN+rVV10 points of a first look at a cluster, in the DFT code, 12 runs (145 atoms): 217 to 472 s each on 8 vCPUs (AMD EPYC).", "r²SCAN+rVV10 points of a first look at a cluster (first steps chosen on PET-MAD-S v1.6.0, corrected to them), in the DFT code, 4 runs (145 atoms): 285 to 376 s each on 8 vCPUs (AMD EPYC).", "r²SCAN+rVV10 points of a first look at a cluster (first steps chosen on PET-OMat-S v1.0.0, corrected to them), in the DFT code, 6 runs (145 atoms): 261 to 586 s each on 8 vCPUs (AMD EPYC).", "r²SCAN+rVV10 points that relax a cluster (first steps chosen on PET-MAD-S v1.6.0, corrected to them), in the DFT code, 2 runs (145 atoms): 232 to 292 s each on 8 vCPUs (AMD EPYC).", "r²SCAN+rVV10 points that relax a cluster (first steps chosen on PET-OMat-S v1.0.0, corrected to them), in the DFT code, 4 runs (145 atoms): 93 to 493 s each on 8 vCPUs (AMD EPYC).", "r²SCAN+rVV10 points that relax a cluster, in the DFT code, 2 runs (145 atoms): 221 to 373 s each on 8 vCPUs (AMD EPYC).", "r²SCAN+rVV10 points that relax a cluster, with the search for lower states (first steps chosen on PET-OMat-S v1.0.0, corrected to them), in the DFT code (145 atoms): 1,790 s on 16 vCPUs (AMD EPYC).", "r²SCAN+rVV10 points that relax a cluster, with the search for lower states (first steps chosen on PET-MAD-S v1.6.0, corrected to them), in the DFT code (145 atoms): 1,165 s on 16 vCPUs (AMD EPYC).", "PBEsol points that relax a cluster, with the search for lower states (first steps chosen on PET-OMat-S v1.0.0, corrected to them), in the DFT code (145 atoms): 461 s on 16 vCPUs (AMD EPYC).", "rev-vdW-DF2 points that relax a cluster, with the search for lower states (first steps chosen on PET-OMat-S v1.0.0, corrected to them), in the DFT code (145 atoms): 965 s on 16 vCPUs (AMD EPYC).", "r²SCAN+rVV10 single points of a cluster lifted off its slab, with the search for lower states, in the DFT code, 2 runs (5 atoms): 592 to 1,108 s each on 8 vCPUs (AMD EPYC).", "PBEsol points that relax a cluster, with the search for lower states (first steps chosen on PET-MAD-S v1.6.0, corrected to them), in the DFT code (145 atoms): 399 s on 16 vCPUs (AMD EPYC).", "rev-vdW-DF2 points that relax a cluster, with the search for lower states (first steps chosen on PET-MAD-S v1.6.0, corrected to them), in the DFT code (145 atoms): 351 s on 16 vCPUs (AMD EPYC)."]}